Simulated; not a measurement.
{"series": "Ordered monolayers: R–COOH → RCOO* + ½ H₂; bare Cu(100); 2.25 molecules per nm²", "what_changes": "the tail", "about": "These values are gathered from the members' own records, and the series may have further members that aren't given here. A pair of members is compared in the methods that have both. The methods disagree on it if two put it in opposite orders, each by more than any stated margin, and it's otherwise too close to tell if one is within that margin. Signs are counted likewise. A percentage is null where the mean size is within the margin. Agreement between methods doesn't show that they're right.", "quantities": [{"quantity": "the energy of the equation, per molecule, in eV", "methods_and_checks": ["Plane-wave PAW DFT in VASP 6.6.1, at 0 K with no vibrations. rev-vdW-DF2 relaxed the structures, and r²SCAN+rVV10, optB88-vdW and BEEF-vdW are single points on those. These calculations missed our marks against measured monolayers, as their changes of work function are off by 69 to 87%, mostly too negative, and their energies are unchecked. A second, harder search of 55 random layers found a packing over 0.1 eV lower for 3 of them, by up to 0.3 eV (16%). It moved their changes of work function, which depend strongly on the packing, by about 0.14 eV (12%) on average, and by up to 1.6 eV."], "members": [{"member": "R = 1H,1H,2H,2H-perfluorohexyl", "rev-vdW-DF2": -1.3, "r²SCAN+rVV10": -1.71, "optB88-vdW": -1.64, "BEEF-vdW": -1.02}, {"member": "R = 1H,1H,2H,2H-perfluorodecyl", "rev-vdW-DF2": -1.53, "r²SCAN+rVV10": -2.02, "optB88-vdW": -2.02, "BEEF-vdW": -1.32}], "agreement": {"margin": 0.1, "all methods": {"on_each_member's_sign": {"agree": 2, "disagree": 0}, "on_each_pair's_order": {"agree": 1, "disagree": 0}}, "r²SCAN+rVV10 against rev-vdW-DF2": {"on_each_member's_sign": {"agree": 2, "disagree": 0}, "on_each_pair's_order": {"agree": 1, "disagree": 0}, "mean_difference": -0.45, "mean_absolute_difference_as_percent_of_the_mean_size": 31.8, "mean_absolute_difference_in_changes_between_members_as_percent_of_their_mean_size": 34.8}, "optB88-vdW against rev-vdW-DF2": {"on_each_member's_sign": {"agree": 2, "disagree": 0}, "on_each_pair's_order": {"agree": 1, "disagree": 0}, "mean_difference": -0.415, "mean_absolute_difference_as_percent_of_the_mean_size": 29.3, "mean_absolute_difference_in_changes_between_members_as_percent_of_their_mean_size": 65.2}, "BEEF-vdW against rev-vdW-DF2": {"on_each_member's_sign": {"agree": 2, "disagree": 0}, "on_each_pair's_order": {"agree": 1, "disagree": 0}, "mean_difference": 0.245, "mean_absolute_difference_as_percent_of_the_mean_size": 17.3, "mean_absolute_difference_in_changes_between_members_as_percent_of_their_mean_size": 30.4}}}, {"quantity": "the change of work function, in eV", "methods_and_checks": ["Plane-wave PAW DFT in VASP 6.6.1, at 0 K with no vibrations. rev-vdW-DF2 relaxed the structures, and r²SCAN+rVV10, optB88-vdW and BEEF-vdW are single points on those. These calculations missed our marks against measured monolayers, as their changes of work function are off by 69 to 87%, mostly too negative, and their energies are unchecked. A second, harder search of 55 random layers found a packing over 0.1 eV lower for 3 of them, by up to 0.3 eV (16%). It moved their changes of work function, which depend strongly on the packing, by about 0.14 eV (12%) on average, and by up to 1.6 eV."], "members": [{"member": "R = 1H,1H,2H,2H-perfluorohexyl", "rev-vdW-DF2": 0.0, "r²SCAN+rVV10": -0.03, "optB88-vdW": 0.03, "BEEF-vdW": 0.11}, {"member": "R = 1H,1H,2H,2H-perfluorodecyl", "rev-vdW-DF2": 0.15, "r²SCAN+rVV10": 0.12, "optB88-vdW": 0.16, "BEEF-vdW": 0.27}], "agreement": {"margin": 0.3, "all methods": {"on_each_member's_sign": {"agree": 0, "disagree": 0, "too_close_to_tell": 2}, "on_each_pair's_order": {"agree": 0, "disagree": 0, "too_close_to_tell": 1}}, "r²SCAN+rVV10 against rev-vdW-DF2": {"on_each_member's_sign": {"agree": 0, "disagree": 0, "too_close_to_tell": 2}, "on_each_pair's_order": {"agree": 0, "disagree": 0, "too_close_to_tell": 1}, "mean_difference": -0.03, "mean_absolute_difference_as_percent_of_the_mean_size": null, "mean_absolute_difference_in_changes_between_members_as_percent_of_their_mean_size": null}, "optB88-vdW against rev-vdW-DF2": {"on_each_member's_sign": {"agree": 0, "disagree": 0, "too_close_to_tell": 2}, "on_each_pair's_order": {"agree": 0, "disagree": 0, "too_close_to_tell": 1}, "mean_difference": 0.02, "mean_absolute_difference_as_percent_of_the_mean_size": null, "mean_absolute_difference_in_changes_between_members_as_percent_of_their_mean_size": null}, "BEEF-vdW against rev-vdW-DF2": {"on_each_member's_sign": {"agree": 0, "disagree": 0, "too_close_to_tell": 2}, "on_each_pair's_order": {"agree": 0, "disagree": 0, "too_close_to_tell": 1}, "mean_difference": 0.115, "mean_absolute_difference_as_percent_of_the_mean_size": null, "mean_absolute_difference_in_changes_between_members_as_percent_of_their_mean_size": null}}}]}